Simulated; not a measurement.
{"formula": "LaNiCN", "space_group": "P4/nmm", "property": "magnetic ground state among collinear orders", "method": {"name": "r²SCAN", "program": "dft", "known_error": "On metals of V to Ni other than oxides and halides in our tests, it told rightly whether a magnet has a net moment or is an antiferromagnet in 82 of 96, made strong magnets' net moments 14% too large on average, and gave moments to 13 of 22 that have no magnetic order. Its competing phases and elements may have used any of our builds. Put on one zero, their energies agreed within 0.13 meV per atom in nine of ten, but about one magnetic run in fifty ended in another state."}, "notes": ["The moments are spins alone, and a site's is that within a sphere whose radius is about 0.4 of its atom's shortest bond.", "Plain r²SCAN's moments in the antiferromagnetic metals that we tested were about right where the measured ones are large, but 1 to 2 μB too high where those are about 2 μB or less. Plain r²SCAN also gives moments, small or large, to many metals that have no magnetic order."], "caution": "Some of these results are doubtful; see the notes after them.", "structure": {"origin_choice": 2, "cell": {"a": 3.645, "c": 7.534}, "sites": [["La", "2c", 0.25, 0.25, 0.3191], ["Ni", "2a", 0.75, 0.25, 0], ["C", "2c", 0.25, 0.25, 0.8467], ["N", "2c", 0.25, 0.25, 0.6625]], "relaxed_in": "r²SCAN", "starting_structure": "a guess, made by putting other elements into a structure that a learned potential had relaxed, and scaling its cell"}, "values": {"magnetic_order": "antiferromagnetic", "kind_of_order_is_decided_in_this_method": true, "net_moment_μB_per_formula_unit": 0.0, "site_moments_μB": {"Ni": [0.47, -0.47]}, "list_of_orders": [{"order": "the ground state's order (spins opposed in none of the Ni–Ni pairs at 2.58 Å and all at 7.53 Å)", "energy_meV_per_magnetic_atom": -12.3}, {"order": "parallel spins", "energy_meV_per_magnetic_atom": 0}, {"order": "spins opposed in half of the Ni–Ni pairs at 2.58 Å and all at 7.53 Å (0.2 μB on Ni)", "energy_meV_per_magnetic_atom": 9.8}, {"order": "no moments", "energy_meV_per_magnetic_atom": 11.4}]}, "ground_state": {"method": "r²SCAN", "program": "dft", "energy_above_hull_meV_per_atom": 171}, "notes_on_the_results": {"notes": ["By their coarse meshes of k-points, the list's energies can be several meV off.", "Spins are parallel out to 7.29 Å, and opposed in all of the Ni–Ni pairs at 7.53 Å and in none at 7.73 Å. The spins form alternating (001) layers, 7.5 Å apart. DFT often gives a metal weak moments that the real one lacks, so this one's may not be real.", "This is the lowest state found from 11 collinear starts. The list's distances and energies, per Ni, are from rougher runs with fewer k-points, on the structure relaxed from parallel spins. With the two compared states relaxed and with the full k-points, this state lies 8.7 meV per Ni below parallel spins. The list leaves out further states, from +17.3 up."]}}